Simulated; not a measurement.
{"property": "segregation of a dopant, solute or vacancy to a planar fault", "host": "Al3Sc", "host_structure": "L1₂", "fault": "superlattice intrinsic stacking fault on (1 1 1), with a shift of 1/3[-1 -1 2]", "guest": "Ru on a site of Sc", "series": ["Guests on sites of Sc at the superlattice intrinsic stacking fault on (1 1 1), with a shift of 1/3[-1 -1 2] in L1₂ Al3Sc"], "definition": "A segregation energy is that of the cell with the guest at a site, less that with it at the reference, 10.6 Å from the fault's middle. A negative one means that the fault binds the guest.", "method": "r²SCAN, with plane waves and PAW, in a fixed periodic cell of 120 sites, in which the faults lie 24 Å apart and the guest 10.0 Å from its images. The learned potential PET-MAD, which knows no charge, relaxed 15 starts, with the guest or its neighbours pushed off each site. r²SCAN relaxed every atom, from each ideal site and from a form off it, keeping each start's symmetry. The plane waves faded out smoothly about a cutoff of 450 eV, with Gaussian smearing of 0.2 eV, and energies are taken to zero width. It was relaxed on 3×3×1 k-points, and its energy is on 7×7×2. The DFT code's search for lower electronic states ran on each final structure, on the coarser mesh, and included magnetic ones. PBEsol and RPBE repeated the main sites as single points on r²SCAN's structures, at 360 and 360 eV. The structures were scaled by 0.996 for PBEsol and 1.013 for RPBE, which brings the pure host to that functional's own volume. There is no spin–orbit coupling, and no vibration or temperature. Neighbours are listed out to 3.53 Å, or to 1.22 times the nearest one's distance if that is more.", "known_errors": "These segregation energies haven't been checked against measurements. Wider or longer cells, or denser k-meshes, moved the energies of ten substitutional solutes in nonmagnetic elemental metals by 0.005 eV (5%) on average, and at most by 0.02. Larger cells weren't tried in compounds. A search with three times the starts and no symmetry changed one of 13 cases drawn at random, none of them an interstitial, by over 0.01 eV. That was Ni in TiN, by 0.06, which can leave its site in several directions. A metal's expansion is an estimate, corrected by the finer mesh's stress and a guessed stiffness, and can differ by 0.05 Å from its relaxed structure's.", "doubts": ["Some of these results are doubtful; see the notes after them."], "segregation_energy_on_the_site_nearest_the_fault's_middle_eV": {"r2SCAN": -0.53, "PBEsol": -0.494, "RPBE": -0.451}, "agreement": "The methods agree on the sign. They span 0.079, or 16% of their mean size.", "sites": [{"height_ang": 1.14, "segregation_energy_eV": {"r2SCAN": -0.53, "PBEsol": -0.494, "RPBE": -0.451}, "r2SCAN": {"without_the_guest": {"neighbours_ang": "9 Al at 2.891, 3 Al at 2.910", "bader_charge_e": 1.28}, "neighbours_ang": "2 Al at 2.541, 1 Al at 2.547, 2 Al at 2.798, 2 Al at 2.806, 2 Al at 2.815, 2 Al at 3.114, 1 Al at 3.130", "move_off_the_site_ang": 0.44, "bader_charge_e": -2.78, "segregation_on_the_coarser_mesh_eV": -0.524}}, {"height_ang": 3.5, "segregation_energy_eV": {"r2SCAN": -0.427, "PBEsol": -0.42, "RPBE": -0.389}, "r2SCAN": {"without_the_guest": {"neighbours_ang": "9 Al at 2.891, 3 Al at 2.919", "bader_charge_e": 1.26}, "neighbours_ang": "2 Al at 2.519, 1 Al at 2.529, 2 Al at 2.800, 2 Al at 2.817, 2 Al at 2.827, 1 Al at 3.210, 2 Al at 3.221", "move_off_the_site_ang": 0.5, "bader_charge_e": -2.87, "segregation_on_the_coarser_mesh_eV": -0.429}}, {"height_ang": 5.85, "segregation_energy_eV": {"r2SCAN": -0.061}, "r2SCAN": {"without_the_guest": {"neighbours_ang": "3 Al at 2.881, 6 Al at 2.890, 3 Al at 2.902", "bader_charge_e": 1.26}, "neighbours_ang": "2 Al at 2.485, 1 Al at 2.505, 2 Al at 2.794, 2 Al at 2.827, 2 Al at 2.855, 1 Al at 3.258, 2 Al at 3.295", "move_off_the_site_ang": 0.54, "bader_charge_e": -2.87, "segregation_on_the_coarser_mesh_eV": -0.05}}, {"height_ang": 8.22, "segregation_energy_eV": {"r2SCAN": -0.051}, "r2SCAN": {"without_the_guest": {"neighbours_ang": "12 Al at 2.891", "bader_charge_e": 1.26}, "neighbours_ang": "1 Al at 2.478, 1 Al at 2.557, 1 Al at 2.589, 1 Al at 2.667, 1 Al at 2.704, 1 Al at 2.774, 1 Al at 2.849, 1 Al at 2.922, 1 Al at 2.965, 1 Al at 3.123, 1 Al at 3.168, 1 Al at 3.311", "move_off_the_site_ang": 0.49, "bader_charge_e": -2.88, "segregation_on_the_coarser_mesh_eV": -0.045}}, {"height_ang": 10.58, "role": "the reference", "stands_at_eV": 0.0, "r2SCAN": {"without_the_guest": {"neighbours_ang": "12 Al at 2.891", "bader_charge_e": 1.26}, "neighbours_ang": "1 Al at 2.468, 1 Al at 2.567, 1 Al at 2.586, 1 Al at 2.665, 1 Al at 2.689, 1 Al at 2.786, 1 Al at 2.840, 1 Al at 2.979, 1 Al at 3.008, 1 Al at 3.102, 1 Al at 3.134, 1 Al at 3.325", "move_off_the_site_ang": 0.5, "bader_charge_e": -2.85}}], "change_in_the_fault's_energy_for_each_percent_of_those_sites_mJ_per_m2": {"about": "It's an estimate for dilute guests spread at random, with no segregation. One part sums the energies on the 6 atomic planes of Sc nearest the fault, and is uncertain by about 1.7, from the reference alone. The other is from the fault's own stress, as each per cent changes the lattice by −0.038%, taken as alike along all axes.", "r2SCAN": -9.9, "its_parts": {"from_the_sites": -11.3, "from_the_lattice": 1.4}}, "relaxation_volume_at_the_reference_from_the_cell's_pressure_r2SCAN_ang3": -7.7, "clean_fault_r2SCAN": {"energy_mJ_per_m2": 224, "expansion_along_the_normal_ang": -0.08, "volume_for_each_site_ang3": 17.03}, "perfect_crystal_r2SCAN": {"space_group": "Pm-3m (221)", "unstrained_cell_to_which_the_indices_refer": {"a_ang": 4.087, "b_ang": 4.087, "c_ang": 4.087, "alpha": 90.0, "beta": 90.0, "gamma": 90.0}, "bulk_modulus_at_fixed_shape_and_sites_GPa": 94}, "structures_r2SCAN": {"about": "The atoms are those nearest the guest, in Å from it, with z along the fault's normal.", "cell_ang": [[8.669, -5.005, 0.0], [0.0, 10.01, 0.0], [-2.89, -1.668, 23.551]], "at_a_height_of_1.14_ang": ["Ru 0.000 0.000 0.000", "Al 1.424 -0.833 1.932", "Al -0.010 1.650 1.932", "Al -1.443 -0.833 1.926", "Al 2.767 -0.044 -0.414", "Al 1.345 2.418 -0.414", "Al 1.409 -2.391 -0.416", "Al -1.366 2.416 -0.416", "Al -1.428 -2.390 -0.417", "Al -2.783 -0.042 -0.417", "Al 1.384 -0.813 -2.669", "Al -0.012 1.605 -2.669", "Al -1.411 -0.814 -2.673", "Sc 2.915 1.683 1.933", "Sc -0.011 -3.383 1.931", "Sc -2.935 1.682 1.931", "Sc 2.960 1.709 -2.757", "Sc -0.011 -3.439 -2.756", "Sc -2.984 1.710 -2.756", "Al 1.437 0.830 4.280", "Al -1.455 0.830 4.280", "Al -0.009 -1.675 4.280", "Al -1.458 4.145 1.906", "Al 2.861 -3.335 1.906", "Al -2.882 -3.335 1.905", "Al -4.329 -0.829 1.905", "Al 4.181 -2.426 -0.407", "Al -0.010 4.834 -0.407", "Al -4.204 -2.427 -0.409", "Al 4.182 -0.854 -2.716"], "at_the_reference": ["Ru 0.000 0.000 0.000", "Al 0.028 1.504 1.956", "Al -1.395 -1.020 1.898", "Al 1.443 -1.016 1.890", "Al -1.362 2.247 -0.445", "Al 1.418 2.242 -0.445", "Al -2.741 -0.212 -0.453", "Al 2.795 -0.215 -0.454", "Al -1.361 -2.609 -0.462", "Al 1.423 -2.609 -0.463", "Al -1.355 0.580 -2.730", "Al 1.419 0.581 -2.733", "Al 0.033 -1.842 -2.767", "Sc -2.885 1.489 1.911", "Sc 2.939 1.490 1.914", "Sc 0.027 -3.561 1.917", "Sc 0.031 3.177 -2.817", "Sc -2.903 -1.908 -2.823", "Sc 2.966 -1.908 -2.823", "Al -1.421 0.644 4.274", "Al 1.474 0.644 4.270", "Al -1.416 3.975 1.902", "Al 0.027 -1.861 4.261", "Al -4.285 -1.030 1.896", "Al 0.029 4.811 -0.450", "Al -2.856 -3.518 1.890", "Al 2.910 -3.515 1.888", "Al 4.361 2.294 -0.450", "Al -2.838 3.105 -2.788", "Al 2.902 3.105 -2.790"]}, "notes_on_the_results": {"doubts": ["The two farthest sites differ by 0.051 eV, or 10% of the largest energy near the fault, so the reference is that uncertain.", "The guest lies 0.5 Å off its site at the reference, and not every direction was tried at each site. "]}, "run_times": ["r²SCAN relaxation of the perfect crystal, in the DFT code (4 atoms): 14 s on 8 vCPUs (AMD EPYC).", "a search of a boundary's structures on the learned potential PET-MAD (40 atoms): 38 s on 16 vCPUs (Intel Xeon).", "r²SCAN relaxation of a fault, with single points of it and of the perfect crystal, in the DFT code (40 atoms): 290 s on 16 vCPUs (AMD EPYC).", "a search of a guest's sites and forms on the learned potential PET-MAD (120 atoms): 55 s on 16 vCPUs (AMD EPYC).", "r²SCAN runs of the wide cell without a guest, in the DFT code, 2 runs (120 atoms): 127 to 420 s each on 16 vCPUs (AMD EPYC, Intel Xeon).", "r²SCAN relaxation and single point of a guest at one site, in the DFT code, 10 runs (120 atoms): 341 to 2,018 s each on 16 vCPUs (AMD EPYC, Intel Xeon, Intel Xeon 6975P-C, Intel Xeon Platinum 8488C).", "PBEsol search for the perfect crystal's volume, in the DFT code (4 atoms): 5 s on 8 vCPUs (AMD EPYC).", "PBEsol single points on r²SCAN's structures, in the DFT code, 3 runs (120 atoms): 191 to 258 s each on 16 vCPUs (Intel Xeon, Intel Xeon 6975P-C).", "RPBE search for the perfect crystal's volume, in the DFT code (4 atoms): 6 s on 8 vCPUs (AMD EPYC).", "RPBE single points on r²SCAN's structures, in the DFT code, 3 runs (120 atoms): 329 to 622 s each on 16 vCPUs (Intel Xeon, Intel Xeon Platinum 8259CL, Intel Xeon Platinum 8488C)."]}